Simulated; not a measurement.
{"series": "Selective deposition: Mo(MeCp)(CO)₂(NO) [dicarbonyl(methylcyclopentadienyl)(nitrosyl)molybdenum] on a layer of AcOH [acetic acid] on each surface", "what_changes": "the surface", "about": "These values are gathered from the members' own records, and the series may have further members that aren't given here. A pair of members is compared in the methods that have both. The methods disagree on it if two put it in opposite orders, each by more than any stated margin, and it's otherwise too close to tell if one is within that margin. Signs are counted likewise. A percentage is null where the mean size is within the margin. Agreement between methods doesn't show that they're right.", "quantities": [{"quantity": "the whole precursor's adsorption energy on the full layer, in eV", "methods_and_checks": ["Plane-wave PAW DFT on slabs in the DFT code. Learned potentials proposed the structures, r²SCAN+rVV10 converged them, and any other method is a single point on those. Energies have no zero-point terms. Each member has the fastest of its searched reactions, by transition-state theory at 250 °C and 10 Pa, so the sort can change along the series. A product can fall back until its by-product leaves, or until a further step uses it up, which is assumed to take a second. An H atom that splits off an arriving molecule on a metal is assumed not to return. The layer is one packing in a small periodic cell, on an ideal slab, and a missing molecule repeats in every cell. A real layer has a range of gaps, and boundaries and dirt, and can spread aside to make room. A co-reactant can also change it, as by hydrolysing a silane's remaining ligands. So these numbers don't say whether a real film grows. No barrier in a layer has been checked against a measurement. Forty cases on layers were searched again, from another seed and with twice the effort. In r²SCAN+rVV10, 76 bound states moved by 0.06 eV on average (5% of the binding), and three were lower by 0.2 to 0.9 eV. 126 reactions' tops moved by 0.15 eV (13% of their mean distance from the gas's level): 12 were lower by 0.2 to 1.3 eV, and 14 higher by 0.2 to 1.0. So the fastest rate at 250 °C moved over a hundredfold on 17 of 75 faces. Both searches share their potentials and their rules for sites, and can miss the same path. These are calculated steps on ideal slabs, and no forecast of whether or where a film grows, even where the methods agree. A rule that we built on such steps called 22 of 50 published cases of selective deposition rightly (44%), where always saying “no selectivity” gets 25."], "members": [{"member": "amorphous Al₂O₃ with 7.2 OH per nm²", "r²SCAN+rVV10": -0.7, "rev-vdW-DF2": -0.53, "optB88-vdW": -0.83, "HSE06-D3(BJ)": -0.65, "ωB97M-V": -0.77}, {"member": "amorphous Si₃N₄ with 4.3 NH₂ and 4.3 NH per nm²", "r²SCAN+rVV10": -0.88, "rev-vdW-DF2": -0.75, "optB88-vdW": -1.07, "HSE06-D3(BJ)": -0.88, "ωB97M-V": -1.01}, {"member": "bare TiN(100)", "r²SCAN+rVV10": -0.51, "rev-vdW-DF2": -0.4, "optB88-vdW": -0.61}, {"member": "bare W(110)", "r²SCAN+rVV10": -0.53, "rev-vdW-DF2": -0.43, "optB88-vdW": -0.65}]}, {"quantity": "the energy of the fastest reaction's top on the full layer, from the reactants, in eV", "methods_and_checks": ["Plane-wave PAW DFT on slabs in the DFT code. Learned potentials proposed the structures, r²SCAN+rVV10 converged them, and any other method is a single point on those. Energies have no zero-point terms. Each member has the fastest of its searched reactions, by transition-state theory at 250 °C and 10 Pa, so the sort can change along the series. A product can fall back until its by-product leaves, or until a further step uses it up, which is assumed to take a second. An H atom that splits off an arriving molecule on a metal is assumed not to return. The layer is one packing in a small periodic cell, on an ideal slab, and a missing molecule repeats in every cell. A real layer has a range of gaps, and boundaries and dirt, and can spread aside to make room. A co-reactant can also change it, as by hydrolysing a silane's remaining ligands. So these numbers don't say whether a real film grows. No barrier in a layer has been checked against a measurement. Forty cases on layers were searched again, from another seed and with twice the effort. In r²SCAN+rVV10, 76 bound states moved by 0.06 eV on average (5% of the binding), and three were lower by 0.2 to 0.9 eV. 126 reactions' tops moved by 0.15 eV (13% of their mean distance from the gas's level): 12 were lower by 0.2 to 1.3 eV, and 14 higher by 0.2 to 1.0. So the fastest rate at 250 °C moved over a hundredfold on 17 of 75 faces. Both searches share their potentials and their rules for sites, and can miss the same path. These are calculated steps on ideal slabs, and no forecast of whether or where a film grows, even where the methods agree. A rule that we built on such steps called 22 of 50 published cases of selective deposition rightly (44%), where always saying “no selectivity” gets 25."], "members": [{"member": "amorphous Al₂O₃ with 7.2 OH per nm²", "note": "[C₂H₃O₂]* + Mo(MeCp)(CO)₂(NO) → [C₂H₃O₂]Mo(MeCp)(CO)(NO)* + CO, where the inhibitor's group is in square brackets. Its top is a constrained structure, and no saddle.", "r²SCAN+rVV10": 0.95, "rev-vdW-DF2": 1.09, "optB88-vdW": 0.77, "HSE06-D3(BJ)": 1.06, "ωB97M-V": 0.78}, {"member": "amorphous Si₃N₄ with 4.3 NH₂ and 4.3 NH per nm²", "note": "[C₂H₃O₂]* + Mo(MeCp)(CO)₂(NO) → [C₂H₃O₂]Mo(MeCp)(CO)(NO)* + CO, where the inhibitor's group is in square brackets.", "r²SCAN+rVV10": 1.1, "rev-vdW-DF2": 1.16, "optB88-vdW": 0.86, "HSE06-D3(BJ)": 1.17, "ωB97M-V": 1.01}, {"member": "bare TiN(100)", "note": "[C₂H₃O₂]* + Mo(MeCp)(CO)₂(NO) → [C₂H₃O₂]Mo(MeCp)(CO)(NO)* + CO, where the inhibitor's group is in square brackets. Somewhere on its path other bonds changed too, or an inhibitor was pushed up.", "r²SCAN+rVV10": 1.74, "rev-vdW-DF2": 2.01, "optB88-vdW": 1.64}, {"member": "bare W(110)", "note": "[C₂H₃O₂]* + Mo(MeCp)(CO)₂(NO) → [C₂H₃O₂]Mo(MeCp)(CO)(NO)* + CO, where the inhibitor's group is in square brackets.", "r²SCAN+rVV10": 1.23, "rev-vdW-DF2": 1.38, "optB88-vdW": 1.07}]}, {"quantity": "the whole precursor's adsorption energy on the layer with one molecule missing, in eV", "methods_and_checks": ["Plane-wave PAW DFT on slabs in the DFT code. Learned potentials proposed the structures, r²SCAN+rVV10 converged them, and any other method is a single point on those. Energies have no zero-point terms. Each member has the fastest of its searched reactions, by transition-state theory at 250 °C and 10 Pa, so the sort can change along the series. A product can fall back until its by-product leaves, or until a further step uses it up, which is assumed to take a second. An H atom that splits off an arriving molecule on a metal is assumed not to return. The layer is one packing in a small periodic cell, on an ideal slab, and a missing molecule repeats in every cell. A real layer has a range of gaps, and boundaries and dirt, and can spread aside to make room. A co-reactant can also change it, as by hydrolysing a silane's remaining ligands. So these numbers don't say whether a real film grows. No barrier in a layer has been checked against a measurement. Forty cases on layers were searched again, from another seed and with twice the effort. In r²SCAN+rVV10, 76 bound states moved by 0.06 eV on average (5% of the binding), and three were lower by 0.2 to 0.9 eV. 126 reactions' tops moved by 0.15 eV (13% of their mean distance from the gas's level): 12 were lower by 0.2 to 1.3 eV, and 14 higher by 0.2 to 1.0. So the fastest rate at 250 °C moved over a hundredfold on 17 of 75 faces. Both searches share their potentials and their rules for sites, and can miss the same path. These are calculated steps on ideal slabs, and no forecast of whether or where a film grows, even where the methods agree. A rule that we built on such steps called 22 of 50 published cases of selective deposition rightly (44%), where always saying “no selectivity” gets 25."], "members": [{"member": "amorphous Al₂O₃ with 7.2 OH per nm²", "r²SCAN+rVV10": -0.89, "rev-vdW-DF2": -0.78, "optB88-vdW": -1.14, "HSE06-D3(BJ)": -0.97, "ωB97M-V": -1.06}, {"member": "amorphous Si₃N₄ with 4.3 NH₂ and 4.3 NH per nm²", "r²SCAN+rVV10": -0.86, "rev-vdW-DF2": -0.72, "optB88-vdW": -0.99, "HSE06-D3(BJ)": -0.9, "ωB97M-V": -0.97}, {"member": "bare TiN(100)", "r²SCAN+rVV10": -1.29, "rev-vdW-DF2": -0.97, "optB88-vdW": -1.36}, {"member": "bare W(110)", "r²SCAN+rVV10": -0.49, "rev-vdW-DF2": -0.42, "optB88-vdW": -0.62}]}, {"quantity": "the energy of the fastest reaction's top on the layer with one molecule missing, from the reactants, in eV", "methods_and_checks": ["Plane-wave PAW DFT on slabs in the DFT code. Learned potentials proposed the structures, r²SCAN+rVV10 converged them, and any other method is a single point on those. Energies have no zero-point terms. Each member has the fastest of its searched reactions, by transition-state theory at 250 °C and 10 Pa, so the sort can change along the series. A product can fall back until its by-product leaves, or until a further step uses it up, which is assumed to take a second. An H atom that splits off an arriving molecule on a metal is assumed not to return. The layer is one packing in a small periodic cell, on an ideal slab, and a missing molecule repeats in every cell. A real layer has a range of gaps, and boundaries and dirt, and can spread aside to make room. A co-reactant can also change it, as by hydrolysing a silane's remaining ligands. So these numbers don't say whether a real film grows. No barrier in a layer has been checked against a measurement. Forty cases on layers were searched again, from another seed and with twice the effort. In r²SCAN+rVV10, 76 bound states moved by 0.06 eV on average (5% of the binding), and three were lower by 0.2 to 0.9 eV. 126 reactions' tops moved by 0.15 eV (13% of their mean distance from the gas's level): 12 were lower by 0.2 to 1.3 eV, and 14 higher by 0.2 to 1.0. So the fastest rate at 250 °C moved over a hundredfold on 17 of 75 faces. Both searches share their potentials and their rules for sites, and can miss the same path. These are calculated steps on ideal slabs, and no forecast of whether or where a film grows, even where the methods agree. A rule that we built on such steps called 22 of 50 published cases of selective deposition rightly (44%), where always saying “no selectivity” gets 25."], "members": [{"member": "amorphous Al₂O₃ with 7.2 OH per nm²", "note": "[C₂H₃O₂]* + Mo(MeCp)(CO)₂(NO) → [C₂H₃O₂]Mo(MeCp)(CO)(NO)* + CO, where the inhibitor's group is in square brackets.", "r²SCAN+rVV10": 0.98, "rev-vdW-DF2": 1.11, "optB88-vdW": 0.74, "HSE06-D3(BJ)": 1.07, "ωB97M-V": 0.89}, {"member": "amorphous Si₃N₄ with 4.3 NH₂ and 4.3 NH per nm²", "note": "[C₂H₃O₂]* + Mo(MeCp)(CO)₂(NO) → [C₂H₃O₂]Mo(MeCp)(CO)(NO)* + CO, where the inhibitor's group is in square brackets.", "r²SCAN+rVV10": 0.81, "rev-vdW-DF2": 0.93, "optB88-vdW": 0.58, "HSE06-D3(BJ)": 0.9, "ωB97M-V": 0.64}, {"member": "bare TiN(100)", "note": "Mo(MeCp)(CO)₂(NO) → O* + C₈H₇MoNO₂*.", "r²SCAN+rVV10": -0.88, "rev-vdW-DF2": -0.33, "optB88-vdW": -0.88}, {"member": "bare W(110)", "note": "Mo(MeCp)(CO)₂(NO) → O* + C₈H₇MoNO₂*. Its product has no bond to the surface, and may desorb.", "r²SCAN+rVV10": 1.11, "rev-vdW-DF2": 1.43, "optB88-vdW": 1.05}]}]}